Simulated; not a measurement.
{"formula": "CeMnH5", "space_group": "Cmcm", "property": "orbital make-up of the electronic states", "method": {"name": "r²SCAN, with Löwdin's projections of the states", "program": "our DFT code", "known_error": "In our tests on 61 crystals, our DFT code and VASP agreed within 0.05 eV on a centre and 1 point on a share nine times in ten, but another choice of orbitals often changes a share by 10 to 60% of itself, and typically moves a centre by 0.1 eV, or by 0.3 for an early metal's d and 0.7 for a metal's p."}, "notes": ["Our DFT code projects the states on free atoms' orbitals, made orthogonal by Löwdin's method, and our own script averages over energy, so counts and shares are approximate.", "A shell's centre is the mean energy of the middle 80% of its filled states, over all its element's atoms, and its marks are the means around their 10% and 90% points. Its count includes its share of the bonds, so a formally empty shell has one too.", "Energies are from the Fermi level, and states are counted down to −12 eV, or −17 for Ce 5d. A shell may have gaps between its marks, so its centre is a mean and needn't be a level. Weight in a distant band can pull a mark far out, and the centre too.", "Densities of states are of both spins, and are converged to about 5%, except beside narrow peaks and in dips. Those at the Fermi level are averaged over about 0.1 eV, so beside a steep edge they take in its tail.", "The rest of the states lies in shells that aren't named, such as most elements' outer s, or in no orbital, as between the atoms. Most metals' empty p shells aren't projected on, so their neighbours' counts and shares take in part of that weight.", "The d shell of Ce is wide enough to take in part of the neighbours' states, so its weight in the filled states and at the Fermi level can be too high.", "These states are calculated without spin–orbit coupling, which would split Ce 4f.", "The remaining notes are on the crystal's structure and ground state.", "r²SCAN leaves the 4f electron of trivalent Ce at the Fermi level, which can make an insulator a metal. A partly filled 4f shell has several states in r²SCAN, and a calculation can end in one that is up to 0.1 eV per atom above the lowest.", "r²SCAN can give a metal moments that are too large, or that the real one lacks, and can choose the wrong order."], "caution": "The crystal's structure or ground state is in some doubt; see the notes after the results.", "structure": {"cell": {"a": 4.809, "b": 7.968, "c": 6.21}, "sites": [["Ce", "4c", 0, 0.3486, 0.25], ["Mn", "4a", 0, 0, 0], ["H", "4c", 0, 0.9023, 0.25], ["H", "16h", 0.2477, 0.3775, 0.5726]], "relaxed_in": "r²SCAN", "starting_structure": "a guess, made by putting other elements into another crystal's structure, and relaxing or resizing it with learned potentials"}, "values": {"filled_shells": {"Ce 5d": {"electrons_per_atom": 2.1, "centre_eV": -4.16, "lower_mark_eV": -6.3, "upper_mark_eV": -1.0}, "Ce 4f": {"electrons_per_atom": 1.1, "centre_eV": -0.68, "lower_mark_eV": -3.5, "upper_mark_eV": -0.1}, "Mn 3d": {"electrons_per_atom": 5.9, "centre_eV": -1.8, "lower_mark_eV": -5.0, "upper_mark_eV": -0.5}, "H 1s": {"electrons_per_atom": 1.1, "centre_eV": -4.69, "lower_mark_eV": -6.8, "upper_mark_eV": -2.9}}, "states_at_the_fermi_level_per_eV_per_atom": 0.15, "mean_states_per_eV_per_atom_in_ranges_from_the_fermi_level": {"−1.5 to 0 eV": 0.44, "−0.3 to 0 eV": 0.36, "0 to 0.3 eV": 0.22, "0 to 1.5 eV": 1.11}, "shares_at_the_fermi_level_percent": {"Ce 4f": 83, "Mn 3d": 12, "Ce 5d": 3, "H 1s": 1, "the rest": 1}, "states_at_the_fermi_level_per_eV_per_atom_of_its_element": {"Ce 5d": 0.032, "Ce 4f": 0.85, "Mn 3d": 0.13, "H 1s": 0.002}}, "ground_state": {"method": "r²SCAN", "program": "our DFT code", "energy_above_hull_meV_per_atom": 10, "magnetic_order": "ferrimagnetic"}, "notes_on_the_results": {"notes": ["Within 1.5 eV of the Fermi level the density of states, per eV and atom and averaged over about 0.1 eV, is highest (2.47) at +1.25 eV. Within 1.5 eV of the Fermi level it is lowest (0.14) at +0.05 eV.", "The remaining notes are on the crystal's structure and ground state.", "The crystal's relaxation began in space group C2/m with 14 atoms in the primitive cell, and ended within 0.03 Å of the higher symmetry of space group Cmcm.", "The ground state's bands, in r²SCAN, touch or overlap only slightly, and that functional can close a real gap."]}, "run_times": {"this_property": ["Our DFT code, r²SCAN single point with density of states (14 atoms, 486 k-points, 2,816-point k-mesh for the density of states, spin-polarised): 1.9 min on 16 vCPUs (Intel Xeon)."]}}